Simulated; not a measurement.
{"formula": "Sr4AlTaO8", "space_group": "Cmmm", "property": "phonon spectrum", "method": {"name": "harmonic phonons by finite displacements in r²SCAN", "program": "The DFT code for the forces and phonopy 4.13 for the interpolation, with our own scripts for the force constants and sums", "known_error": "In our tests of r²SCAN on insulators without moments, the highest optical frequency at Γ, without any longitudinal shift, was typically 1.3% from the measured one (91 crystals) and the entropy at 298 K 1.2% (62), with nine in ten within about 6 and 4%, but one soft polar mode was 30% too low."}, "notes": ["The force constants are from frozen waves at 6 distinct wavevectors, on a superlattice that is at least 10 Å across.", "The LO–TO splitting is from Born charges and ε∞ found by perturbation theory with r²SCAN.", "The sums over the modes are given whether or not the crystal survives to each temperature, and leave out anharmonicity and thermal expansion.", "An instability between the calculated wavevectors could be missed, as could a weak one to a uniform strain.", "The Debye temperature is that of a Debye spectrum with the same mean frequency, and can lie far from the usual one, which rests on the sound waves.", "The dispersion's lines are in the reciprocal axes of the conventional cell, and run from Γ up to the wave that doubles the primitive cell. A point with * is interpolated, which is least sure for the lowest branches, and can make a real mode imaginary. At ζ = 0 the longitudinal modes have their shift for that direction.", "Wavevectors q are in the reciprocal axes of the conventional cell. After ≡ comes the shortest equivalent one.", "The values leave out spin–orbit coupling.", "The remaining notes are on the crystal's structure and ground state.", "In a wide-gap oxide of Ti, V, Nb, Ta, Mo or W, the gap in r²SCAN is typically 0 to 15% below the measured edge of absorption, by our tests."], "values": {"has_imaginary_modes": false, "highest_frequency_cm-1": 854, "optical_frequencies_at_gamma_cm-1": [100, 104, 110, 122, 134, 135, 136, 143, 153, 160, 163, 168, 189, 208, 216, 230, 234, 250, 262, 278, 287, 288, 316, 330, 331, 384, 426, 427, 433, 465, 472, 476, 497, 532, 607, 629, 662, 663, 854], "frequencies_at_zone_boundary_cm-1": {"q = (1, 0, 0) ≡ (0, 1, 0)": [68, 69, 91, 94, 108, 119, 124, 132, 134, 136, 150, 155, 158, 158, 164, 179, 182, 216, 234, 254, 266, 268, 270, 281, 290, 322, 325, 328, 426, 433, 443, 452, 468, 470, 499, 510, 613, 629, 650, 662, 663, 854], "q = (1/2, 1/2, 0)": [80, 93, 98, 102, 111, 114, 124, 128, 143, 159, 161, 172, 175, 177, 190, 195, 203, 216, 230, 245, 249, 267, 284, 309, 312, 331, 384, 393, 397, 403, 425, 450, 460, 466, 497, 537, 544, 569, 591, 701, 780, 844], "q = (0, 0, 1/2)": [81, 85, 91, 101, 108, 113, 119, 126, 145, 146, 147, 173, 185, 186, 194, 218, 219, 219, 225, 236, 247, 252, 301, 309, 325, 334, 390, 398, 401, 401, 404, 422, 453, 479, 508, 513, 555, 573, 587, 700, 782, 846], "q = (1/2, 1/2, 1/2)": [89, 91, 92, 108, 122, 126, 126, 130, 132, 145, 166, 168, 170, 172, 210, 210, 214, 238, 256, 257, 292, 297, 299, 306, 339, 341, 356, 371, 373, 408, 415, 457, 473, 476, 496, 522, 542, 569, 658, 661, 787, 814], "q = (1, 0, 1/2) ≡ (0, 1, 1/2)": [90, 90, 100, 107, 107, 120, 128, 134, 140, 160, 166, 176, 178, 179, 184, 190, 195, 196, 228, 234, 255, 269, 276, 298, 314, 330, 381, 391, 399, 401, 455, 460, 469, 476, 494, 498, 550, 573, 603, 700, 774, 844]}, "dispersion_cm-1": {"(ζ, 0, 0)": {"ζ = 0": [0, 0, 0, 100, 106, 110, 122, 134, 135, 136, 143, 153, 163, 168, 184, 189, 208, 216, 235, 248, 262, 271, 278, 287, 288, 330, 331, 384, 406, 427, 427, 433, 472, 476, 497, 532, 541, 607, 629, 662, 751, 854], "ζ = 1/2*": [80, 89, 100, 108, 111, 114, 118, 129, 141, 154, 162, 171, 172, 186, 188, 192, 214, 223, 224, 241, 243, 267, 283, 313, 321, 329, 392, 393, 396, 402, 404, 454, 460, 474, 497, 535, 542, 569, 592, 701, 780, 844], "ζ = 1": [68, 69, 91, 94, 108, 119, 124, 132, 134, 136, 150, 155, 158, 158, 164, 179, 182, 216, 234, 254, 266, 268, 270, 281, 290, 322, 325, 328, 426, 433, 443, 452, 468, 470, 499, 510, 613, 629, 650, 662, 663, 854]}, "(0, ζ, 0)": {"ζ = 0": [0, 0, 0, 100, 104, 110, 122, 134, 135, 136, 143, 153, 160, 163, 168, 198, 208, 216, 230, 235, 250, 278, 287, 288, 295, 316, 330, 331, 427, 427, 433, 457, 465, 472, 497, 522, 607, 629, 660, 662, 663, 854], "ζ = 1/2*": [44, 44, 82, 99, 100, 113, 116, 129, 133, 136, 151, 158, 158, 160, 182, 182, 190, 200, 241, 242, 268, 268, 281, 284, 293, 320, 326, 329, 430, 430, 437, 450, 466, 471, 500, 516, 609, 629, 656, 662, 663, 854], "ζ = 1": [68, 69, 91, 94, 108, 119, 124, 132, 134, 136, 150, 155, 158, 158, 164, 179, 182, 216, 234, 254, 266, 268, 270, 281, 290, 322, 325, 328, 426, 433, 443, 452, 468, 470, 499, 510, 613, 629, 650, 662, 663, 854]}, "(0, 0, ζ)": {"ζ = 0": [0, 0, 0, 100, 104, 110, 127, 134, 135, 136, 143, 153, 160, 168, 181, 189, 208, 216, 230, 250, 262, 267, 287, 288, 294, 316, 330, 384, 413, 427, 427, 433, 465, 476, 497, 532, 543, 607, 629, 663, 749, 854], "ζ = 1/4*": [52, 53, 91, 101, 102, 114, 118, 122, 137, 140, 165, 168, 169, 178, 181, 194, 214, 215, 230, 249, 252, 254, 295, 302, 310, 316, 363, 386, 405, 414, 425, 429, 459, 486, 490, 526, 550, 596, 596, 687, 766, 850], "ζ = 1/2": [81, 85, 91, 101, 108, 113, 119, 126, 145, 146, 147, 173, 185, 186, 194, 218, 219, 219, 225, 236, 247, 252, 301, 309, 325, 334, 390, 398, 401, 401, 404, 422, 453, 479, 508, 513, 555, 573, 587, 700, 782, 846]}}, "density_of_states": {"bin_width_cm-1": 50, "percent_of_modes": [0, 7, 15, 15, 9, 10, 6, 5, 8, 6, 5, 4, 2, 3, 0, 2, 2, 0]}, "mean_frequency_cm-1": 316, "mean_frequency_by_element_cm-1": {"Sr": 144, "Al": 403, "Ta": 193, "O": 407}, "debye_temperature_of_the_mean_frequency_K": 607, "widest_gap_cm-1": 25, "branch_groups": [{"branches": 41, "range_cm-1": [0, 789], "kinetic_energy_percent": {"O": 56, "Sr": 29}}, {"branches": 1, "range_cm-1": [814, 854], "kinetic_energy_percent": {"O": 98}}], "zero_point_energy_meV_per_atom": 58.8, "vibrational_free_energy_meV_per_atom": {"50 K": 59, "100 K": 57, "200 K": 46, "298 K": 27, "600 K": -68, "1000 K": -251}, "vibrational_entropy_J_per_K_mol_atoms": {"50 K": 1.4, "100 K": 5.8, "200 K": 14.8, "298 K": 22.1, "600 K": 37.5, "1000 K": 49.8}, "isochoric_heat_capacity_J_per_K_mol_atoms": {"50 K": 3.5, "100 K": 9.4, "200 K": 16.6, "298 K": 20.1, "600 K": 23.4, "1000 K": 24.4}, "isochoric_specific_heat_at_298_K_J_per_g_K": 0.409, "mean_on_site_force_constant_N_per_m": {"Sr": 124, "Al": 281, "Ta": 567, "O": 189}, "rms_displacement_along_one_axis_at_298_K_Å": {"Sr": 0.077, "Al": 0.062, "Ta": 0.053, "O": 0.082}, "rms_displacement_along_one_axis_at_0_K_Å": {"Sr": 0.039, "Al": 0.043, "Ta": 0.026, "O": 0.057}, "rms_displacement_by_axis_at_298_K_Å": {"Sr": {"a": 0.082, "b": 0.066, "c": 0.081}, "Al": {"a": 0.057, "b": 0.071, "c": 0.057}, "Ta": {"a": 0.05, "b": 0.058, "c": 0.05}, "O": {"a": 0.085, "b": 0.078, "c": 0.084}}}, "structure": {"cell": {"a": 5.476, "b": 12.657, "c": 5.464}, "sites": [["Sr", "4i", 0, 0.3502, 0], ["Sr", "4j", 0, 0.1448, 0.5], ["Al", "2a", 0, 0, 0], ["Ta", "2c", 0.5, 0, 0.5], ["O", "4i", 0, 0.1555, 0], ["O", "4j", 0, 0.3405, 0.5], ["O", "8o", 0.2461, 0, 0.2469]], "relaxed_in": "r²SCAN", "starting_structure": "a guess, made by putting other elements into another crystal's structure, and relaxing or resizing it with learned potentials"}, "ground_state": {"method": "r²SCAN", "program": "dft", "energy_above_hull_meV_per_atom": 0, "magnetic_order": "none"}, "notes_on_the_results": {"notes": ["The optical frequencies at Γ are without the shift of the longitudinal modes, which takes none above the highest.", "The zone's boundary is listed only where a wave doubles the cell. The softest mode there has 42% of its kinetic energy on Sr, 37% on Ta and 17% on O, and moves the atoms mostly along a."]}, "run_times": {"this_property": ["r²SCAN single point, 17 runs (14 atoms, 96 k-points): 13 to 24 s each on 4 vCPUs (AMD EPYC), summing to 6.2 min.", "r²SCAN single point, 48 runs (28 atoms, 48 k-points): 12 to 18 s each on 16 vCPUs, summing to 12 min.", "r²SCAN DFPT permittivity and Born charges with their ground state (14 atoms, 75 k-points, further k-points of its own for the field's response): 11 s on 16 vCPUs (AMD EPYC).", "phonopy, phonon spectrum and thermal properties from given force constants (14 atoms): 4 s on 4 vCPUs (AMD EPYC).", "phonopy, phonon density of states from given force constants (14 atoms): 3 s on 4 vCPUs (AMD EPYC).", "phonopy, phonon dispersion from given force constants (14 atoms): 2 s on 4 vCPUs (AMD EPYC).", "Together these used 3.6 vCPU-hours."]}}